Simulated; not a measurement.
{"property": "local vibrational modes of a defect", "host": "diamond", "formula": "C", "defect": "B on a site of C paired with Mg on a site of C", "symbol": "B_C–Mg_C", "charge": "+1", "space_group_of_the_host": "Fd-3m", "series": ["Local modes of B on a site of C paired with another defect, in diamond", "Local modes of B_C–Mg_C in diamond, by charge", "Local modes of B_C–Mg_C(+1) across hosts"], "method": "Every value is calculated by DFT, and not measured, in the plane-wave PAW program VASP 6.6.1, and is in the meta-GGA r²SCAN unless it's under another method's name. The cell has 96 sites, on the lattice of r²SCAN in our DFT code, with one mean-value k-point, a cutoff of 500 eV and the PAW files B_GW, C_GW_new and Mg. Its charge has a uniform background, and its forces no correction for that. Each run began with a rough one in PBEsol, from neutral atoms, whose mismatch in charge can set off a BRMIX warning there. The form and spin that it starts from were the lowest at this charge in HSE06, in a search of many sites, shapes and spins in our DFT code, on an earlier build, in which this charge is stable for some Fermi levels. That leaves out states whose carrier spreads into the host's bands. Such a search misses a lower form in about 4% of cases. r²SCAN relaxed that start, and moved the light atom (B#1) by ±0.02 Å along three axes. The other force constants began as the perfect supercell's in r²SCAN, with guessed springs for new bonds. Those that a local mode needs were then calculated, by further moves along it, until at least 95% of it lay along calculated moves. That analysis is by our own code. To compare methods, the screened hybrid HSE06 and the GGAs PBEsol and RPBE were each set to relax the defect in that cell, and to move it there along the highest of those modes, up to three (only the highest of a degenerate set), allowing for a small change in their shape. All keep that one lattice. Each method's own would change its values. There is no dispersion term, spin–orbit coupling, temperature or zero-point expansion of the lattice.", "lab_check": "For modes of heavier atoms, r²SCAN passed a check against 45 measured lines in semiconductors, with none in an oxide. It found no mode for one. Its harmonic values of the rest were 2.0% off on average and 9% at worst, and its changes between defects in one host were 8% off, with the right sign in 269 of the 270 that were over 3%. HSE06 was about 2% off, and PBEsol and RPBE 3 to 4% too low. Over both H and heavier atoms, 45 isotope shifts were 4.6% off. Most of the measured lines were read in abstracts, reviews and tables, and no mode in a gap of the host's bands was among them.", "known_error": "In 95 defects in oxides, nitrides and other crystals with wide gaps, a cell of about twice this size changed local modes by 0.5% on average and 2.6% at most, but for one that relaxed otherwise. A 2×2×2 k-mesh changed those of about 120 defects by 0.2% on average and 3% at most. Harder PAW files at 950 eV changed 115 defects' modes by 0.5% on average and 7% at most. Moving every atom changed three defects' by at most 0.2%. A mode near a band's edge can count as local in one cell and not in another, and one can be missed if it's weakly localised, above all in a gap, or if it lies mostly on a displaced neighbour. Under 1,000 cm⁻¹ HSE06's values, which come from its forces, are now and then rough. ", "definitions": "A local mode here lies outside the perfect crystal's phonon bands (over 1% above their top, or in a gap and 2.5% clear of them), and has at least 30% of its kinetic energy on the light atoms and their neighbours. The defect's other atoms may have modes of their own, which are given apart, and only where they were calculated and lie over 2% above the bands. The point group is that of the atoms within about 3 Å of the defect, to 0.05 Å. Modes that it makes degenerate are given as one, at their mean, since the cell's shape and its k-points can split them, and can lower the point group too. Wavenumbers are harmonic unless they're called anharmonic, and are for each element's commonest isotope. Whether a mode shows in infrared absorption or Raman scattering isn't calculated. A light atom's force constants and own wavenumbers are with every other atom held, along its three principal axes, and aren't lines of a spectrum. Its quartiles are those of the wavenumbers among which its kinetic energy along that axis is shared once all atoms move. Inside the host's bands these are rough, since they rest mostly on the perfect crystal's force constants, and are no sharp lines. A small v is a vacancy.", "notes": ["In its shape's description a list of an atom's neighbours stops at twelve, so more can lie within its range of lengths."], "structure_in_r²SCAN": {"shape": "One B lies 0.64 Å from a 4-fold site of C, with 3 C at 1.52 Å and 1 Mg at 1.86 Å. One Mg lies 0.32 Å from a 4-fold site of C, with 1 B at 1.86 Å and 11 C at 1.91 to 2.57 Å. Those two atoms are 1.86 Å apart.", "point_group": "C3v", "atoms_Å": {"B#1": "0.000 0.000 0.000", "C#2": "-1.300 0.557 -0.554", "C#3": "0.546 -1.306 -0.556", "C#4": "0.557 0.563 1.301", "Mg#5": "-1.080 -1.067 1.075", "C#6": "-2.289 -2.293 0.237", "C#7": "-2.288 -0.229 2.301", "C#8": "-0.238 -2.289 2.294"}, "largest_force_left_eV/Å": 0.004}, "electrons_in_r²SCAN": {"net_spin_μB": 2, "moments_in_the_atoms'_spheres_μB": {"Mg#5": 0.1, "C#6": 0.3, "C#7": 0.3, "C#8": 0.33}, "least_gap_within_one_spin_at_the_k_point_eV": 1.82, "energies_of_other_net_spins_above_it_unrelaxed_eV": {"0 μB, with every electron paired (opposed spins weren't tried, and may lie lower)": 0.55, "4 μB": 3.2}}, "top_of_the_host's_phonon_bands_in_r²SCAN": "1349 cm⁻¹, from the force constants of a perfect cell of 216 sites.", "local_modes": [{"r²SCAN_wavenumber_cm⁻¹": 1379, "degeneracy": 2, "split_in_this_cell_into_cm⁻¹": [1382, 1376], "lies": "2% above the host's phonon bands", "shares_of_its_kinetic_energy": {"B#1": 0.26, "C#3": 0.16, "C#2": 0.15, "C#4": 0.14}, "isotopes_in_r²SCAN": [{"change": "¹⁰B in place of ¹¹B at B#1", "wavenumber_cm⁻¹": 1399, "shift_cm⁻¹": 19.9}], "by_method_cm⁻¹": {"r²SCAN": 1382, "HSE06": 1397, "PBEsol": 1359, "RPBE": 1368}, "methods'_range_as_%_of_their_mean": 2.7}], "light_atoms_in_r²SCAN": [{"atom": "B#1", "neighbours_Å": {"C#2": 1.519, "C#3": 1.521, "C#4": 1.523, "Mg#5": 1.86}, "principal_axes": [{"axis": "0.81 -0.53 0.27", "force_constant_eV/Å²": 40.5, "own_wavenumber_cm⁻¹": 1001, "quartiles_cm⁻¹": [550, 900, 1380]}, {"axis": "0.17 0.65 0.74", "force_constant_eV/Å²": 40.2, "own_wavenumber_cm⁻¹": 996, "quartiles_cm⁻¹": [530, 890, 1380]}, {"axis": "0.57 0.55 -0.61", "force_constant_eV/Å²": 34.9, "own_wavenumber_cm⁻¹": 928, "quartiles_cm⁻¹": [860, 1010, 1050]}]}], "bonds_by_method_Å": {"mean from B#1 to C#2, C#3 and C#4": {"r²SCAN": 1.521, "HSE06": 1.525, "PBEsol": 1.527, "RPBE": 1.525}}, "host_crystal": {"primitive_cell_Å": ["0.0000 1.7799 -1.7799", "-1.7799 -1.7799 0.0000", "0.0000 1.7799 1.7799"], "supercell_matrices": {"96 sites": [[2, 4, 4], [0, 4, 1], [-2, 0, 3]]}}, "run_times": ["r²SCAN relaxation, force constants and local modes, in VASP, in the small cell (96 atoms): 1,899 s on 16 vCPUs (AMD EPYC).", "HSE06 relaxation and displacements, in VASP, in the small cell (96 atoms): 648 s on 32 vCPUs (Intel Xeon).", "PBEsol relaxation and displacements, in VASP, in the small cell (96 atoms): 354 s on 16 vCPUs (AMD EPYC).", "RPBE relaxation and displacements, in VASP, in the small cell (96 atoms): 408 s on 16 vCPUs (AMD EPYC).", "r²SCAN single point at another spin, in VASP, in the small cell, 2 runs (96 atoms): 153 to 196 s each on 16 vCPUs (AMD EPYC)."]}